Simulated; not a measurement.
{"subject": "Diffusion of Ni in place of Cu, with one Cu vacancy, along the (112)[1-10] symmetric tilt boundary of CuAl2 (θ phase)", "series": ["Vacancies, alone or with a guest, diffusing along the (112)[1-10] symmetric tilt boundary of CuAl2 (θ phase), in which the moving element changes", "Diffusion of Ni in place of Cu, with one Cu vacancy, along grain boundaries of CuAl2 (θ phase), in which the boundary changes"], "method": "Plane-wave PAW r²SCAN, at a cutoff of 480 eV, with no spin–orbit coupling, zero-point energy, tunnelling or entropy. The periodic cell has 138 sites and one defect, 9.8 Å from its images. Its size is fixed, as are the atoms at its second boundary, 12.1 Å away. The perfect crystal's cell has 96 sites, and meshes that are about as dense. A learned potential proposed the defect's forms and the hops between them, some of several atoms at once, within about 4.5 Å of the boundary. An optimiser of ours then relaxed on r²SCAN's forces the forms that might be lowest, and the forms and saddles of the lowest routes, aiming at 0.03 eV/Å, on 6 k-points and with a Gaussian smearing of 0.25 eV. It passed by those of the host's hops that the potential, corrected by the case's DFT results, put about 0.3 eV or more under their route's top. Hops in which atoms pass from site to site in a ring round the cell, or that take an antisite about half its width from the rest of the defect, were left out. Each relaxed hop was traced from end to end, in steps that move no atom by more than about 1 Å, so a short one may have no points but its ends and its top. No frequencies were calculated. Each energy is a single point on 31 k-points, with a search for lower electronic states, extrapolated from a smearing of 0.15 eV. There the program solves a few k-points and interpolates to the rest, and the search's trials take a coarser mesh. The other methods are such single points on r²SCAN's deciding structures, on 31 k-points, scaled to their own volume of CuAl2: PBEsol (360 eV, lengths × 1.0011) and RPBE (360 eV, lengths × 1.0199). Lengths, charges and moments are r²SCAN's. A route is a chain of hops that carries Ni on without end, at least partly along the named direction, and its migration barrier is its highest point over that defect's lowest form. A guest and its vacancy or extra atom travel together, within about half the cell's width, so routes on which they part are left out. Of the host's atoms only Cu was sent from site to site, so forms and routes with antisites weren't sought, though any that turned up count. They could raise or lower the barrier. Each migration barrier counts from the lowest state in its own cell, so where the boundary binds the mover it can have a higher one than the crystal and still carry more.", "known_errors": "In random cases without a gap, a second search, twice as hard and on another potential, changed the easiest direction's value by 0.03 eV on average (2% of the mean value), and by over 0.1 eV in 4 of 32, and the other direction's by 0.02 eV on average (1% of the mean value), and by over 0.1 eV in 3 of 32. In tests, mostly of metals' grain boundaries, a new search in a cell of about twice the area changed the easiest direction's value by 0.15 eV on average (8% of the mean value), and by over 0.1 eV in 7 of 12, and the other direction's by 0.13 eV on average (6% of the mean value), and by over 0.1 eV in 3 of 11. One ordered boundary or interface at 0 K isn't a real one, which is more disordered and has many routes. ", "lab_check": "Too few measurements could be compared to pass or fail our migration barriers in conducting compounds. The mean error of r²SCAN was 1.56 eV for 3 loosely measured activation energies of guests in films of TiN (205% of their size, with all of ours too high). Such measurements disagree widely, and a film may have open gaps between its grains.", "clean_boundary": {"method": "r²SCAN", "crystal": "θ phase", "disorientation_deg": 59.03, "energy_J_m2": 0.232, "excess_volume_A": 0.06, "roomiest_hole_radius_A": 2.33, "roomiest_hole_radius_in_the_bulk_A": 1.85, "repeat_in_coincidence_cells": 2, "found_by": "A search of 14,672 trials on interatomic potentials, ranked by the learned PET-MAD, varied the grains' slide, the boundary's number of atoms and its repeat, at the crystal's composition. r²SCAN relaxed the lowest candidates, and this is the lowest of those that ended soundly, or the simplest that ties with it."}, "doubts": ["At the boundary a lone Cu vacancy's lowest route passes through antisites in r²SCAN. Those weren't sought systematically beside the guest, so the guest's barrier may be too high, and its values don't compare with that vacancy's.", "Some of these results are doubtful; see the notes after them."], "in_the_perfect_crystal": [{"defect": "Ni in place of Cu, with one Cu vacancy", "searched": {"PET-MAD": {"starts": 111, "forms": 57, "paths": 219}, "r²SCAN": {"forms": 12, "paths": 5, "further_tops_looked_at": 1}}, "forms": [{"form": "A", "Ni": {"neighbours_A": {"Cu": [2.42, 2.42], "Al": [2.5, 2.5, 2.5, 2.5, 2.51, 2.51, 2.51, 2.51]}, "next_atom_beyond_those_A": 4.23, "Voronoi_volume_A3": 11.6, "from_the_nearest_Cu_site_A": 0.0, "Bader_charge_e": -2.88, "moment_muB": 0.0}, "emptiest_Cu_site_before_it_was_emptied": {"neighbours_A": {"Cu": [2.4, 2.4], "Al": [2.56, 2.56, 2.56, 2.56, 2.56, 2.56, 2.56, 2.56]}, "next_atom_beyond_those_A": 4.24, "Voronoi_volume_A3": 12.1}, "nearest_atom_to_that_site_now_A": 2.33, "Ni_to_that_A": 6.0, "over_the_lowest_form_eV": {"r²SCAN": 0.0}}, {"form": "B", "Ni": {"neighbours_A": {"Cu": [2.42, 2.42], "Al": [2.5, 2.5, 2.5, 2.5, 2.51, 2.51, 2.51, 2.51]}, "next_atom_beyond_those_A": 4.24, "Voronoi_volume_A3": 11.6, "from_the_nearest_Cu_site_A": 0.0, "Bader_charge_e": -2.87, "moment_muB": 0.0}, "emptiest_Cu_site_before_it_was_emptied": {"neighbours_A": {"Cu": [2.4, 2.4], "Al": [2.56, 2.56, 2.56, 2.56, 2.56, 2.56, 2.56, 2.56]}, "next_atom_beyond_those_A": 4.24, "Voronoi_volume_A3": 12.1}, "nearest_atom_to_that_site_now_A": 2.33, "Ni_to_that_A": 7.68, "over_the_lowest_form_eV": {"r²SCAN": 0.01}}, {"form": "C", "Ni": {"neighbours_A": {"Al": [2.44, 2.44, 2.44, 2.44, 2.5, 2.5, 2.5, 2.5], "Cu": [2.46]}, "next_atom_beyond_those_A": 4.19, "Voronoi_volume_A3": 12.1, "from_the_nearest_Cu_site_A": 0.03, "Bader_charge_e": -3.43, "moment_muB": 0.0}, "emptiest_Cu_site_before_it_was_emptied": {"neighbours_A": {"Cu": [2.4, 2.4], "Al": [2.56, 2.56, 2.56, 2.56, 2.56, 2.56, 2.56, 2.56]}, "next_atom_beyond_those_A": 4.24, "Voronoi_volume_A3": 12.1}, "nearest_atom_to_that_site_now_A": 2.32, "Ni_to_that_A": 2.37, "over_the_lowest_form_eV": {"r²SCAN": 0.02}}, {"form": "D", "Ni": {"neighbours_A": {"Cu": [2.42, 2.42], "Al": [2.5, 2.5, 2.5, 2.5, 2.51, 2.51, 2.51, 2.52]}, "next_atom_beyond_those_A": 4.22, "Voronoi_volume_A3": 11.6, "from_the_nearest_Cu_site_A": 0.02, "Bader_charge_e": -2.87, "moment_muB": 0.0}, "emptiest_Cu_site_before_it_was_emptied": {"neighbours_A": {"Cu": [2.4, 2.4], "Al": [2.56, 2.56, 2.56, 2.56, 2.56, 2.56, 2.56, 2.56]}, "next_atom_beyond_those_A": 4.24, "Voronoi_volume_A3": 12.1}, "nearest_atom_to_that_site_now_A": 2.32, "Ni_to_that_A": 4.22, "over_the_lowest_form_eV": {"r²SCAN": 0.02}}, {"form": "E", "Ni": {"neighbours_A": {"Cu": [2.4, 2.41], "Al": [2.45, 2.45, 2.46, 2.47, 2.48, 2.48, 2.51]}, "next_atom_beyond_those_A": 4.16, "Voronoi_volume_A3": 12.6, "from_the_nearest_Cu_site_A": 0.1, "Bader_charge_e": -2.68, "moment_muB": -0.0}, "antisites": ["Al on Cu, 2.6 Å from the empty site"], "element_of_the_empty_site": "Al", "emptiest_Cu_site_before_it_was_emptied": {"neighbours_A": {"Cu": [2.4, 2.4], "Al": [2.56, 2.56, 2.56, 2.56, 2.56, 2.56, 2.56, 2.56]}, "next_atom_beyond_those_A": 4.24, "Voronoi_volume_A3": 12.1}, "nearest_atom_to_that_site_now_A": 0.22, "Ni_to_that_A": 4.95, "host_atoms_well_off_their_sites": 1, "over_the_lowest_form_eV": {"r²SCAN": 0.94}}, {"form": "F", "Ni": {"neighbours_A": {"Al": [2.41, 2.41, 2.42, 2.44, 2.46, 2.47, 2.5], "Cu": [2.42, 2.48]}, "next_atom_beyond_those_A": 4.15, "Voronoi_volume_A3": 11.7, "from_the_nearest_Cu_site_A": 0.1, "Bader_charge_e": -3.11, "moment_muB": 0.0}, "antisites": ["Al on Cu, 4.2 Å from the empty site", "Cu on Al, 2.6 Å from the empty site"], "element_of_the_empty_site": "Cu", "emptiest_Cu_site_before_it_was_emptied": {"neighbours_A": {"Cu": [2.4, 2.4], "Al": [2.56, 2.56, 2.56, 2.56, 2.56, 2.56, 2.56, 2.56]}, "next_atom_beyond_those_A": 4.24, "Voronoi_volume_A3": 12.1}, "nearest_atom_to_that_site_now_A": 0.14, "Ni_to_that_A": 4.95, "host_atoms_well_off_their_sites": 2, "over_the_lowest_form_eV": {"r²SCAN": 1.24}}], "main_hops": [{"hop": 1, "between_forms": ["C", "C"], "atoms_that_move_A": [["Ni", 2.34]], "Ni_at_the_top": {"neighbours_A": {"Al": [2.38, 2.38, 2.39, 2.39]}, "next_atom_beyond_those_A": 3.08, "Voronoi_volume_A3": 15.0, "Bader_charge_e": -1.95, "moment_muB": -0.0}, "top_over_its_two_ends_eV": {"r²SCAN": [1.28, 1.28]}, "top_over_the_lowest_form_eV": {"r²SCAN": 1.31}}, {"hop": 2, "between_forms": ["F", "E"], "atoms_that_move_A": [["Cu", 2.25]], "Cu_at_the_top": {"neighbours_A": {"Ni": [2.41], "Al": [2.45, 2.45, 2.57, 2.59, 2.7], "Cu": [2.85]}, "next_atom_beyond_those_A": 3.23, "Voronoi_volume_A3": 16.2, "moment_muB": 0.0}, "top_over_its_two_ends_eV": {"r²SCAN": [0.28, 0.58]}, "top_over_the_lowest_form_eV": {"r²SCAN": 1.52}}], "lowest_route_in_any_direction": {"hops_in_a_repeat": 26, "repeat_A": 4.8, "highest_hop": 2, "migration_barrier_eV": {"r²SCAN": 1.52, "PBEsol": 1.51, "RPBE": 1.28}}}], "at_the_boundary": [{"defect": "Ni in place of Cu, with one Cu vacancy", "searched": {"PET-MAD": {"starts": 716, "forms": 573, "paths": 396}, "r²SCAN": {"forms": 39, "paths": 9, "further_tops_looked_at": 9}}, "forms": [{"form": "A", "Ni": {"height_A": 1.57, "neighbours_A": {"Al": [2.39, 2.43, 2.44, 2.44, 2.55, 2.58, 2.58, 2.61, 2.74], "Cu": [2.49]}, "next_atom_beyond_those_A": 4.01, "Voronoi_volume_A3": 11.9, "from_the_nearest_Cu_site_A": 0.14, "moment_muB": 0.0}, "emptiest_Cu_site_before_it_was_emptied": {"height_A": 0.21, "neighbours_A": {"Al": [2.39, 2.44, 2.45, 2.52, 2.56, 2.6, 2.69], "Cu": [2.52, 2.74, 2.98]}, "next_atom_beyond_those_A": 3.19, "Voronoi_volume_A3": 13.1}, "nearest_atom_to_that_site_now_A": 2.04, "Ni_to_that_A": 2.87, "over_the_lowest_form_eV": {"r²SCAN": 0.0}}, {"form": "B", "Ni": {"height_A": 1.93, "neighbours_A": {"Al": [2.37, 2.41, 2.42, 2.44, 2.49, 2.49, 2.55, 2.59], "Cu": [2.48]}, "next_atom_beyond_those_A": 3.9, "Voronoi_volume_A3": 12.0, "from_the_nearest_Cu_site_A": 0.03, "moment_muB": 0.0}, "emptiest_Cu_site_before_it_was_emptied": {"height_A": 0.21, "neighbours_A": {"Al": [2.39, 2.44, 2.45, 2.52, 2.56, 2.6, 2.69], "Cu": [2.52, 2.74, 2.98]}, "next_atom_beyond_those_A": 3.19, "Voronoi_volume_A3": 13.1}, "nearest_atom_to_that_site_now_A": 2.03, "Ni_to_that_A": 2.5, "over_the_lowest_form_eV": {"r²SCAN": 0.02}}, {"form": "C", "Ni": {"height_A": 1.66, "neighbours_A": {"Al": [2.4, 2.43, 2.5, 2.5, 2.51, 2.52, 2.54, 2.56], "Cu": [2.48, 2.51]}, "next_atom_beyond_those_A": 3.76, "Voronoi_volume_A3": 11.7, "from_the_nearest_Cu_site_A": 0.02, "moment_muB": 0.0}, "emptiest_Cu_site_before_it_was_emptied": {"height_A": 0.21, "neighbours_A": {"Al": [2.39, 2.44, 2.45, 2.52, 2.56, 2.6, 2.69], "Cu": [2.52, 2.74, 2.98]}, "next_atom_beyond_those_A": 3.19, "Voronoi_volume_A3": 13.1}, "nearest_atom_to_that_site_now_A": 2.06, "Ni_to_that_A": 2.98, "over_the_lowest_form_eV": {"r²SCAN": 0.06}}, {"form": "D", "Ni": {"height_A": 1.55, "neighbours_A": {"Al": [2.37, 2.42, 2.47, 2.47, 2.61, 2.63, 2.64, 2.65, 2.98], "Cu": [2.52, 2.8]}, "next_atom_beyond_those_A": 3.81, "Voronoi_volume_A3": 12.4, "from_the_nearest_Cu_site_A": 0.02, "moment_muB": 0.0}, "emptiest_Cu_site_before_it_was_emptied": {"height_A": 1.65, "neighbours_A": {"Al": [2.44, 2.45, 2.52, 2.55, 2.58, 2.63, 2.63, 2.63], "Cu": [2.48, 2.48]}, "next_atom_beyond_those_A": 3.72, "Voronoi_volume_A3": 12.3}, "nearest_atom_to_that_site_now_A": 2.26, "Ni_to_that_A": 4.39, "over_the_lowest_form_eV": {"r²SCAN": 1.01}}, {"form": "E", "Ni": {"height_A": 2.33, "neighbours_A": {"Al": [2.24, 2.28, 2.38, 2.38, 2.39, 2.69, 2.76], "Cu": [2.74, 2.87]}, "next_atom_beyond_those_A": 3.24, "Voronoi_volume_A3": 12.9, "from_the_nearest_Cu_site_A": 2.18, "moment_muB": 0.0}, "antisites": ["Al on Cu, 4.4 Å from the empty site"], "atoms_between_sites": ["Al", "Cu", "Ni"], "element_of_the_empty_site": "Cu", "emptiest_Cu_site_before_it_was_emptied": {"height_A": 1.65, "neighbours_A": {"Al": [2.44, 2.45, 2.52, 2.55, 2.58, 2.63, 2.63, 2.63], "Cu": [2.48, 2.48]}, "next_atom_beyond_those_A": 3.72, "Voronoi_volume_A3": 12.3}, "nearest_atom_to_that_site_now_A": 2.05, "Ni_to_that_A": 2.6, "host_atoms_well_off_their_sites": 2, "over_the_lowest_form_eV": {"r²SCAN": 2.45}}], "main_hops": [{"hop": 1, "between_forms": ["E", "one that isn't listed"], "atoms_that_move_A": [["Ni", 2.6], ["Al", 1.02]], "Ni_at_the_top": {"height_A": 2.21, "neighbours_A": {"Al": [2.26, 2.29, 2.37, 2.48, 2.6, 2.72], "Cu": [2.57, 2.72]}, "next_atom_beyond_those_A": 2.98, "Voronoi_volume_A3": 13.2, "moment_muB": 0.0}, "top_over_the_lowest_form_eV": {"r²SCAN": 2.47}}, {"hop": 2, "between_forms": ["D", "E"], "atoms_that_move_A": [["Ni", 2.18], ["Al", 1.73], ["Cu", 0.82]], "Ni_at_the_top": {"height_A": 2.16, "neighbours_A": {"Al": [2.24, 2.27, 2.32, 2.42, 2.46, 2.64], "Cu": [2.61, 2.67]}, "next_atom_beyond_those_A": 3.21, "Voronoi_volume_A3": 12.7, "moment_muB": 0.0}, "top_over_its_two_ends_eV": {"r²SCAN": [1.55, 0.12]}, "top_over_the_lowest_form_eV": {"r²SCAN": 2.57}}], "lowest_route_along_[1-10]": {"hops_in_a_repeat": 22, "repeat_A": {"[1-10]": 8.49, "[11-1]": 4.88}, "highest_hop": 2, "migration_barrier_eV": {"r²SCAN": 2.57, "PBEsol": 2.46, "RPBE": 2.15}}, "lowest_route_along_[11-1]": {"hops_in_a_repeat": 22, "repeat_A": {"[1-10]": 8.49, "[11-1]": 4.88}, "highest_hop": 2, "migration_barrier_eV": {"r²SCAN": 2.57, "PBEsol": 2.46, "RPBE": 2.15}}}], "result": {"in the perfect crystal": {"migration_barrier_eV": {"r²SCAN": 1.52, "PBEsol": 1.51, "RPBE": 1.28}}, "along [1-10]": {"migration_barrier_eV": {"r²SCAN": 2.57, "PBEsol": 2.46, "RPBE": 2.15}}, "along [11-1]": {"migration_barrier_eV": {"r²SCAN": 2.57, "PBEsol": 2.46, "RPBE": 2.15}}, "segregation_energy_eV_negative_if_bound": {"r²SCAN": -1.0, "PBEsol": -1.02, "RPBE": -0.9}, "easiest_top_over_the_lowest_state_in_the_perfect_crystal_eV": {"r²SCAN": 1.56, "PBEsol": 1.44, "RPBE": 1.26}, "easiest_direction_less_the_perfect_crystal_eV": {"r²SCAN": 1.05, "PBEsol": 0.95, "RPBE": 0.88}, "agreement": "The methods agree on the sign. In r²SCAN, PBEsol and RPBE the migration barrier is higher along the boundary. They span 0.17 eV, or 16% of the largest.", "with_the_segregation_energy_counted": {"about": "That difference plus the segregation energy is the change in the activation energy of the flux that this defect carries, while it's dilute and in equilibrium with the perfect crystal. A strongly bound one soon fills its sites, and then gains less. Another defect may carry more.", "easiest_direction_less_the_perfect_crystal_eV": {"r²SCAN": 0.04, "PBEsol": -0.07, "RPBE": -0.02}, "agreement": "In PBEsol that flux has a lower activation energy along the boundary. In r²SCAN and RPBE the difference is within 0.05 eV of zero. They span 0.11 eV, or 157% of the largest."}, "log10_rates": {"about": "The common logarithm of (kT/h) exp(−E/kT), per second, with that migration barrier as E. The prefactor is assumed, and entropies and correlation are left out, so it may be off by a few powers of ten. It's for a defect that is already there.", "at_100_C": {"easiest direction": {"r²SCAN": -21.8, "PBEsol": -20.3, "RPBE": -16.1, "spread": 5.7}, "perfect crystal": {"r²SCAN": -7.6, "PBEsol": -7.5, "RPBE": -4.4, "spread": 3.2}}, "at_400_C": {"easiest direction": {"r²SCAN": -6.1, "PBEsol": -5.3, "RPBE": -2.9, "spread": 3.2}, "perfect crystal": {"r²SCAN": 1.8, "PBEsol": 1.8, "RPBE": 3.6, "spread": 1.8}}}}, "structures": {"of": "Ni in place of Cu, with one Cu vacancy, at the boundary, relaxed in r²SCAN", "cell_A": [[8.4873, 4.8752, 0.0], [0.0, 9.7504, 0.0], [0.0, 0.0, 24.1337]], "boundary_at_z_A": 12.07, "symbols": "Al Al Al Al Al Al Al Al Al Al Al Al Al Al Al Cu Cu Cu Cu Cu Cu Cu Cu Cu Cu Cu Al Al Al Al Al Al Al Al Al Al Al Al Al Al Al Al Al Al Al Al Al Al Al Al Al Al Al Al Al Al Al Al Al Al Al Al Al Al Al Al Al Al Al Al Al Al Al Al Al Al Al Al Al Al Al Al Al Al Al Al Al Al Al Al Al Al Al Al Al Al Al Al Al Al Al Al Al Cu Cu Cu Cu Cu Cu Cu Cu Cu Cu Cu Cu Cu Cu Cu Cu Cu Cu Cu Cu Cu Cu Cu Cu Cu Cu Cu Cu Cu Cu Cu Cu Cu Ni", "lowest_form_A": [[5.26, 6.21, 0.24], [5.37, 11.35, 0.3], [1.02, 3.48, 0.87], [1.04, 8.43, 1.06], [6.68, 4.68, 1.79], [3.84, 9.62, 1.83], [6.82, 9.65, 1.85], [3.94, 4.65, 1.85], [4.6, 9.84, 22.17], [7.44, 8.48, 22.81], [7.35, 13.24, 23.09], [3.24, 3.05, 23.46], [3.14, 7.98, 23.46], [8.26, 5.86, 23.91], [8.46, 10.73, 23.94], [2.21, 10.49, 0.03], [5.4, 8.66, 0.21], [7.33, 7.24, 1.54], [7.44, 12.09, 1.56], [3.24, 7.19, 1.64], [3.24, 2.31, 1.65], [5.28, 12.27, 22.18], [5.28, 7.36, 22.19], [1.08, 7.25, 22.24], [1.07, 2.35, 22.29], [2.49, 5.52, 24.07], [1.14, 5.89, 2.4], [1.09, 1.11, 2.42], [5.35, 12.13, 3.08], [5.33, 7.29, 3.1], [8.26, 13.33, 3.78], [8.25, 8.43, 3.79], [2.43, 3.53, 3.84], [2.45, 8.41, 3.84], [5.36, 4.73, 4.48], [5.36, 9.61, 4.48], [1.1, 1.22, 5.23], [1.12, 6.1, 5.24], [6.72, 7.28, 5.88], [6.72, 12.16, 5.88], [4.0, 7.25, 5.92], [4.0, 2.38, 5.92], [1.12, 8.44, 6.56], [1.12, 3.56, 6.55], [5.36, 4.91, 7.32], [5.37, 9.78, 7.32], [8.3, 11.01, 7.95], [8.31, 6.14, 7.94], [2.48, 10.94, 8.03], [2.47, 6.07, 8.01], [5.37, 7.25, 8.65], [5.37, 12.13, 8.64], [1.1, 8.61, 9.37], [1.11, 3.78, 9.36], [6.74, 9.87, 9.86], [6.76, 5.0, 9.86], [3.83, 9.65, 10.21], [3.88, 4.78, 10.16], [1.14, 6.29, 11.14], [1.13, 1.36, 11.03], [5.29, 11.54, 11.42], [5.27, 6.69, 11.41], [0.1, 8.78, 11.91], [0.13, 3.92, 11.88], [3.07, 8.0, 12.43], [3.13, 3.21, 12.41], [7.46, 11.13, 13.08], [7.42, 6.25, 13.04], [1.76, 9.89, 13.81], [4.51, 5.07, 13.84], [1.8, 5.12, 13.8], [4.49, 9.93, 13.82], [7.34, 8.7, 14.46], [7.38, 13.56, 14.44], [3.13, 2.49, 15.15], [3.09, 7.37, 15.14], [0.23, 1.33, 15.82], [0.24, 6.21, 15.77], [6.02, 11.08, 15.86], [6.02, 6.22, 15.86], [3.12, 9.89, 16.51], [3.13, 5.02, 16.5], [7.36, 13.42, 17.27], [7.36, 8.54, 17.26], [1.75, 7.36, 17.91], [1.77, 2.48, 17.9], [4.47, 7.38, 17.95], [4.48, 12.26, 17.95], [7.37, 6.2, 18.58], [7.37, 11.06, 18.58], [3.12, 9.73, 19.34], [3.12, 4.85, 19.35], [0.2, 3.62, 19.97], [0.21, 8.5, 20.0], [6.03, 3.68, 20.04], [6.02, 8.56, 20.06], [3.13, 7.39, 20.68], [3.12, 2.5, 20.68], [7.38, 5.94, 21.37], [7.39, 10.93, 21.39], [1.72, 4.75, 21.9], [1.76, 9.66, 21.92], [4.54, 4.93, 22.08], [7.45, 6.04, 3.75], [7.5, 10.93, 3.8], [3.24, 6.0, 3.82], [3.23, 10.89, 3.85], [7.48, 4.84, 5.86], [7.48, 9.72, 5.88], [3.24, 9.69, 5.93], [3.24, 4.81, 5.92], [7.5, 13.4, 7.96], [7.5, 8.52, 7.97], [3.25, 8.49, 8.03], [3.24, 3.62, 8.03], [3.22, 2.36, 10.15], [3.21, 7.22, 10.14], [7.43, 7.4, 10.23], [7.42, 12.27, 10.22], [6.15, 9.09, 12.07], [6.1, 4.21, 12.04], [1.06, 2.53, 13.65], [5.23, 7.45, 13.72], [5.23, 12.32, 13.72], [0.99, 8.62, 15.83], [1.0, 3.74, 15.8], [5.22, 8.63, 15.87], [5.26, 3.76, 15.86], [0.99, 9.8, 17.91], [1.0, 4.93, 17.9], [5.24, 4.94, 17.95], [5.24, 9.82, 17.96], [1.0, 1.24, 20.0], [1.0, 6.11, 20.0], [5.25, 6.15, 20.04], [5.25, 11.01, 20.06], [1.03, 7.42, 13.64]], "top_of_the_easiest_route_A": [[5.26, 6.21, 0.24], [5.37, 11.35, 0.3], [1.02, 3.48, 0.87], [1.04, 8.43, 1.06], [6.68, 4.68, 1.79], [3.84, 9.62, 1.83], [6.82, 9.65, 1.85], [3.94, 4.65, 1.85], [4.6, 9.84, 22.17], [7.44, 8.48, 22.81], [7.35, 13.24, 23.09], [3.24, 3.05, 23.46], [3.14, 7.98, 23.46], [8.26, 5.86, 23.91], [8.46, 10.73, 23.94], [2.21, 10.49, 0.03], [5.4, 8.66, 0.21], [7.33, 7.24, 1.54], [7.44, 12.09, 1.56], [3.24, 7.19, 1.64], [3.24, 2.31, 1.65], [5.28, 12.27, 22.18], [5.28, 7.36, 22.19], [1.08, 7.25, 22.24], [1.07, 2.35, 22.29], [2.49, 5.52, 24.07], [1.11, 5.89, 2.4], [1.07, 1.11, 2.41], [5.34, 12.12, 3.08], [5.32, 7.28, 3.1], [8.24, 13.32, 3.79], [8.23, 8.41, 3.79], [2.4, 3.53, 3.81], [2.42, 8.4, 3.82], [5.33, 4.72, 4.47], [5.33, 9.61, 4.47], [1.06, 1.2, 5.22], [1.09, 6.09, 5.23], [6.68, 7.24, 5.86], [6.67, 12.14, 5.89], [3.96, 7.25, 5.9], [3.97, 2.36, 5.9], [1.06, 8.44, 6.57], [1.06, 3.54, 6.52], [5.32, 4.86, 7.3], [5.31, 9.76, 7.3], [8.24, 10.97, 7.92], [8.17, 6.04, 8.01], [2.4, 10.93, 7.97], [2.43, 6.06, 7.95], [5.28, 7.21, 8.56], [5.32, 12.11, 8.68], [1.05, 8.71, 9.41], [1.06, 3.43, 9.28], [6.7, 9.84, 9.81], [6.68, 4.79, 10.11], [4.0, 9.78, 9.98], [3.85, 4.81, 10.0], [1.09, 5.85, 10.46], [1.19, 1.15, 11.06], [5.14, 12.18, 11.56], [5.2, 6.67, 11.27], [0.91, 7.9, 12.28], [0.02, 3.73, 11.75], [3.44, 8.58, 12.28], [2.77, 3.53, 12.26], [7.29, 10.91, 12.39], [7.4, 6.23, 12.79], [1.96, 10.05, 13.89], [4.93, 4.69, 13.48], [1.28, 5.26, 13.78], [4.78, 10.23, 13.78], [7.32, 8.8, 14.35], [7.35, 14.01, 14.69], [3.22, 2.59, 14.99], [3.05, 7.37, 14.96], [0.24, 1.37, 15.87], [0.4, 6.18, 16.18], [6.18, 11.23, 15.83], [5.92, 6.25, 15.82], [3.15, 9.93, 16.48], [3.12, 5.1, 16.5], [7.37, 13.42, 17.37], [7.38, 8.56, 17.21], [1.87, 7.42, 18.02], [1.83, 2.45, 17.92], [4.53, 7.42, 17.94], [4.53, 12.27, 17.91], [7.38, 6.23, 18.59], [7.4, 11.06, 18.6], [3.15, 9.74, 19.34], [3.16, 4.86, 19.39], [0.2, 3.6, 20.01], [0.22, 8.51, 20.02], [6.02, 3.69, 20.04], [6.02, 8.58, 20.04], [3.14, 7.4, 20.69], [3.14, 2.5, 20.69], [7.38, 5.95, 21.37], [7.39, 10.92, 21.4], [1.73, 4.75, 21.92], [1.77, 9.66, 21.92], [4.54, 4.93, 22.08], [7.43, 6.02, 3.76], [7.47, 10.92, 3.81], [3.21, 6.0, 3.81], [3.2, 10.89, 3.83], [7.44, 4.81, 5.88], [7.44, 9.69, 5.88], [3.2, 9.68, 5.89], [3.19, 4.79, 5.88], [7.43, 13.37, 8.02], [7.43, 8.45, 7.94], [3.17, 8.49, 8.0], [3.18, 3.58, 7.96], [3.2, 2.37, 10.13], [3.08, 7.31, 10.13], [7.35, 7.21, 10.16], [7.51, 12.18, 10.22], [5.95, 8.95, 11.9], [7.05, 3.72, 12.39], [3.06, 6.1, 12.38], [0.98, 2.56, 13.65], [5.18, 7.33, 13.65], [1.04, 8.62, 15.78], [1.03, 3.73, 15.82], [5.28, 8.68, 15.77], [5.19, 3.81, 15.83], [1.02, 9.8, 17.91], [1.07, 4.84, 18.01], [5.24, 4.98, 17.96], [5.28, 9.84, 17.91], [1.02, 1.23, 20.02], [1.01, 6.12, 20.03], [5.27, 6.17, 20.05], [5.27, 11.01, 20.05], [-0.31, 7.02, 14.23]]}, "notes_on_the_results": {"doubts": ["For Ni in place of Cu, with one Cu vacancy, at the boundary: its route along [1-10] passes a form with an atom on another element's site, and such routes weren't sought systematically.", "For Ni in place of Cu, with one Cu vacancy, at the boundary: its route along [11-1] passes a form with an atom on another element's site, and such routes weren't sought systematically.", "For Ni in place of Cu, with one Cu vacancy, in the perfect crystal: its route in any direction passes a form with an atom on another element's site, and such routes weren't sought systematically."]}, "run_times": ["search for forms and paths on the learned potential PET-MAD (137 atoms): 7,001 s on 16 vCPUs (AMD EPYC).", "r²SCAN relaxations of forms, paths and saddles in the DFT code, 17 runs (137 atoms): 12 to 164 s each on one H100.", "force constants on the learned potential PET-MAD, from which DFT's optimiser starts, 14 runs (137 atoms): 45 to 236 s each on 8 vCPUs (AMD EPYC, Intel Xeon).", "search for forms and paths on the learned potential PET-MAD, 12 runs (95 to 137 atoms): 3 to 2,276 s each on 8 vCPUs (AMD EPYC, Intel Xeon).", "r²SCAN single point, with a search for lower electronic states, in the DFT code, 15 runs (95 to 137 atoms): 18 to 29 s each on one H100.", "PBEsol stresses of the perfect crystal, for its lattice, in the DFT code (6 atoms): 51 s on 16 vCPUs (AMD EPYC).", "PBEsol single point, with a search for lower electronic states, in the DFT code, 6 runs (95 to 137 atoms): 15 to 25 s each on one H100.", "RPBE stresses of the perfect crystal, for its lattice, in the DFT code (6 atoms): 49 s on 16 vCPUs (AMD EPYC).", "RPBE single point, with a search for lower electronic states, in the DFT code, 7 runs (95 to 138 atoms): 15 to 34 s each on one H100.", "r²SCAN single point, with a search for lower electronic states, in the DFT code (138 atoms): 495 s on 16 vCPUs (Intel Xeon 6975P-C).", "PBEsol single point, with a search for lower electronic states, in the DFT code (138 atoms): 15 s on one H200.", "r²SCAN relaxations of forms, paths and saddles in the DFT code, 16 runs (95 atoms): 243 to 928 s each on 8 vCPUs (AMD EPYC 9755).", "r²SCAN single point, with a search for lower electronic states, in the DFT code (96 atoms): 284 s on 8 vCPUs (AMD EPYC).", "PBEsol single point, with a search for lower electronic states, in the DFT code (96 atoms): 120 s on 8 vCPUs (AMD EPYC).", "RPBE single point, with a search for lower electronic states, in the DFT code (96 atoms): 129 s on 8 vCPUs (AMD EPYC)."]}